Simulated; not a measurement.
{"subject": "a clean grain boundary", "material": "TiN (rock salt)", "boundary": "Σ7 (321)[-111] symmetric tilt boundary", "method": "Plane-wave PAW DFT in our DFT code, at 0 K, without vibrations or spin–orbit coupling. The cell is a periodic bicrystal of 88 atoms, with two equivalent boundaries about 13 Å apart. r²SCAN relaxed its atoms (to 0.01 eV/Å, from a shaken start in place of the program's test for saddles) and its third vector, with the other two held at r²SCAN's bulk lattice. The boundary's energy is the bicrystal's excess over the perfect crystal, on the same k-points in the plane. The work of separation is the energy to part one boundary into two faces in the same repeat, so it has no plastic work and no larger reconstruction. The faces are as the cut leaves them, and may keep part of the boundary. r²SCAN relaxed the faces on a coarser mesh, and their energy is on the bicrystal's. The values in PBEsol and RPBE are single points on r²SCAN's structures, scaled evenly to each method's own bulk volume. The bicrystal's mesh has 104 k-points, a Gaussian smearing of 0.15 eV is extrapolated to none, and the smooth cutoff's middle is 510 eV in r²SCAN, 480 eV in PBEsol and 480 eV in RPBE. The search for lower electronic states was on for these energies.", "search": "Potentials only proposed the structures. 1,508 trials, many with annealing, varied the grains' slide and the boundary's number of atoms, in repeats of up to 3 coincidence cells, at the crystal's own composition. Most ran on the learned potential NEP89, and the learned potential PET-MAD ranked the best. The first two searches, which were independent, ended on the same energy. r²SCAN relaxed 5 candidates, and this is the lowest that ended soundly, or the simplest within 0.003 J/m² plus 0.7% of it. The cut is the weakest that the potential found among 71 flat and wavy ones.", "lab_check": "Our energies of conducting compounds' boundaries have no lab check, as we found no usable measurement.", "our_tests": "These are of samples from all our crystals. Of 62 boundaries searched again, about three times as long and from other seeds, 4 fell by 3 to 5% in energy and no other by over 1%. In 30, grains 1.7 times as thick changed the energy by 1.3% on average (at most 6.5%), and the excess volume by 0.03 Å (10% of its mean). Relaxing 13 again, with no symmetry and the program's own tolerances and test for saddles, left 12 within 0.5%, while one grain of the other transformed. On six, VASP's r²SCAN was within 3% of our DFT code's in the work of separation, and in the energy within 4%, or 0.003 J/m² for a twin of 0.02.", "doubts": ["Its work of separation is an upper bound, as a larger repeat or a further search may find a weaker cut."], "geometry": {"relation": "The upper grain is the lower one turned by 180° about the boundary's normal.", "disorientation_deg": 38.2, "lower_grain's_directions": {"x": "[-111]", "y": "[1-45]"}, "r²SCAN_lattice_constants_A": [4.232, 4.232, 4.232], "in_series": ["symmetric tilt about [-111], at 38.2° (the tilt angle, which is 0° on (110))", "symmetric tilt about [11-2], at 135.6° (the tilt angle, which is 0° on (1-10))"]}, "boundary_energy_J_m2": {"r²SCAN": 2.45, "PBEsol": 2.554, "RPBE": 2.13}, "work_of_separation_J_m2": {"r²SCAN": 2.92, "PBEsol": 3.08, "RPBE": 2.06}, "agreement": "The methods agree on the sign of the boundary's energy, and span 17% of r²SCAN's value. The methods agree on the sign of the work of separation, and span 35% of r²SCAN's value.", "r²SCAN_form": {"about": "A bond joins unlike atoms within 2.64 Å, so any between like atoms go uncounted. An atom is disturbed if its nearest shells, of twelve or more atoms, lie, as a root mean square, over a tenth of the shortest bond from their places in either grain. A hole's radius is the distance from its middle to the nearest nucleus. Counts are for one boundary.", "excess_volume_A3_per_A2": 0.44, "repeat_in_coincidence_cells": 1, "repeat's_area_A2": 33.5, "the_boundary's_plane_is": "no mirror or glide plane", "disturbed_atoms_per_nm2": 50.7, "net_bonds_missing_per_nm2": 11.9, "bonds_cut_in_separation_per_nm2": 26.9, "shortest_distances_A": {"bicrystal": {"N–N": 2.45, "N–Ti": 1.96, "Ti–Ti": 2.52}, "bulk": {"N–N": 2.99, "N–Ti": 2.12, "Ti–Ti": 2.99}}, "roomiest_hole's_radius_A": {"bicrystal": 1.97, "bulk": 1.83}}, "r²SCAN_sites": {"about": "The 12 most disturbed of the boundary's unlike sites, and then the bulk's.", "columns": ["element", "height_over_the_boundary_A", "in_each_repeat", "bonds", "shortest_bond_A", "mean_bond_A", "voronoi_volume_A3", "bader_charge_e"], "rows": [["Ti", -0.08, 1, 5, 2.02, 2.07, 10.5, 1.68], ["N", -0.05, 1, 5, 2.02, 2.07, 10.5, -1.68], ["Ti", -0.08, 1, 6, 2.13, 2.28, 11.7, 1.72], ["Ti", 1.23, 1, 5, 2.0, 2.14, 10.8, 1.56], ["N", 1.19, 1, 5, 1.96, 2.08, 10.2, -1.65], ["N", -0.33, 1, 6, 2.05, 2.29, 12.1, -1.77], ["Ti", -1.29, 1, 5, 2.0, 2.09, 10.3, 1.55], ["N", -1.26, 1, 5, 1.97, 2.07, 10.0, -1.65], ["Ti", 1.47, 1, 6, 2.02, 2.18, 10.3, 1.82], ["N", 1.52, 1, 6, 2.02, 2.14, 9.7, -1.82], ["Ti", 2.2, 1, 5, 1.96, 2.07, 10.5, 1.79], ["Ti", -1.59, 1, 6, 2.02, 2.12, 9.5, 1.88], ["Ti", "bulk", null, 6, 2.12, 2.12, 9.5, 1.83], ["N", "bulk", null, 6, 2.12, 2.12, 9.5, -1.83]]}, "r²SCAN_other_forms": [{"repeat_in_coincidence_cells": 1, "boundary_energy_J_m2": 2.471, "excess_volume_A3_per_A2": 0.54}, {"repeat_in_coincidence_cells": 3, "boundary_energy_J_m2": 2.565, "excess_volume_A3_per_A2": 0.51}], "r²SCAN_structure": {"about": "The relaxed bicrystal, in Cartesian Å. One boundary lies at z = 12.88, and the other at about 0.", "cell": [[4.887, 4.571, 0.0], [-2.443, 4.571, 0.0], [0.0, 0.0, 25.757]], "atoms": ["N -1.25 2.78 1.19", "Ti 2.50 2.85 1.23", "Ti 0.11 4.41 1.47", "N 3.69 4.46 1.52", "N 1.20 6.07 2.16", "Ti -0.12 1.53 2.20", "N 1.18 3.14 2.72", "Ti 2.42 7.71 2.75", "Ti 2.38 4.82 3.24", "N -1.24 4.78 3.26", "N 3.64 6.40 3.86", "Ti -0.07 6.40 3.89", "Ti -0.02 3.49 4.38", "N 3.62 3.47 4.42", "N 1.19 5.11 4.98", "Ti -0.03 0.52 5.00", "N 1.18 2.17 5.56", "Ti 2.42 6.73 5.57", "N -1.26 3.80 6.11", "Ti 2.43 3.79 6.11", "N 3.63 5.43 6.70", "Ti -0.05 5.43 6.71", "Ti -0.04 2.50 7.21", "N 1.19 7.06 7.23", "Ti 2.40 8.70 7.82", "N 1.18 4.12 7.82", "N 1.19 1.19 8.37", "Ti 2.39 5.77 8.40", "Ti 2.43 2.83 8.91", "N -1.27 2.82 8.95", "N 3.61 4.45 9.53", "Ti -0.04 4.40 9.57", "Ti -0.04 1.52 10.03", "N 1.18 6.08 10.05", "N 1.16 3.15 10.64", "Ti 2.42 7.69 10.73", "N -1.28 4.76 11.25", "Ti 2.31 4.80 11.29", "Ti -0.05 6.47 11.59", "N 3.65 6.43 11.62", "N 3.48 3.52 12.55", "Ti -0.31 3.47 12.80", "Ti -0.18 0.58 12.80", "N 1.05 5.11 12.83", "N 3.69 6.37 14.06", "Ti -0.06 6.29 14.11", "Ti 2.33 4.74 14.34", "N -1.25 4.68 14.39", "N 1.25 3.07 15.04", "Ti 2.56 7.61 15.07", "N 1.26 6.00 15.60", "Ti 0.03 1.43 15.63", "Ti 0.07 4.32 16.12", "N 3.68 4.36 16.14", "N -1.20 2.74 16.74", "Ti 2.51 2.74 16.77", "Ti 2.47 5.66 17.26", "N -1.18 5.67 17.30", "N 1.26 4.04 17.86", "Ti 2.48 8.62 17.88", "N 1.26 6.97 18.44", "Ti 0.02 2.42 18.45", "N 3.70 5.34 18.99", "Ti 0.02 5.35 18.99", "N -1.18 3.72 19.58", "Ti 2.50 3.72 19.58", "Ti 2.48 6.65 20.09", "N 1.25 2.08 20.11", "Ti 0.05 0.44 20.70", "N 1.27 5.02 20.70", "N 1.26 7.96 21.25", "Ti 0.06 3.37 21.28", "Ti 0.02 6.31 21.78", "N 3.71 6.32 21.83", "N -1.17 4.70 22.41", "Ti 2.48 4.74 22.45", "Ti 2.48 7.63 22.91", "N 1.26 3.06 22.93", "N 1.29 5.99 23.52", "Ti 0.02 1.45 23.61", "N 3.72 4.38 24.13", "Ti 0.14 4.35 24.17", "Ti 2.49 2.67 24.47", "N -1.21 2.72 24.50", "N -1.03 5.62 25.43", "Ti 2.75 5.68 25.68", "Ti 2.63 8.56 25.68", "N 1.39 4.03 25.71"]}, "notes_on_the_results": {"doubts": ["In r²SCAN, PBEsol and RPBE the cleaved cell is spin-polarised."]}, "run_times": ["search for the boundary's low forms, on the learned potential NEP89 (in LAMMPS) and the learned potential PET-MAD, 2 runs: 1,216 to 1,217 s each on 16 vCPUs (AMD EPYC).", "r²SCAN relaxation of the bulk, in our DFT code (2 atoms): 16 s on 16 vCPUs (AMD EPYC).", "r²SCAN relaxation of one form of the boundary, with single points of it and of the perfect crystal, in our DFT code, 3 runs (84 to 88 atoms): 274 to 416 s each on 16 vCPUs (AMD EPYC).", "r²SCAN relaxation of one form of the boundary, with single points of it and of the perfect crystal, in our DFT code, 2 runs (172 to 248 atoms): 426 to 634 s each on 32 vCPUs (AMD EPYC).", "choice of the supercell (264 atoms): 2 s on 16 vCPUs (AMD EPYC).", "r²SCAN relaxation of the boundary's supercell, in our DFT code, 2 runs (264 atoms): 105 to 150 s each on 32 vCPUs (AMD EPYC).", "search for the weakest cut, on the learned potential PET-MAD (88 atoms): 56 s on 16 vCPUs (AMD EPYC).", "r²SCAN relaxation and single point of the cleaved cell, in our DFT code (88 atoms): 1,918 s on 32 vCPUs (AMD EPYC).", "r²SCAN single points of the bicrystal and the perfect crystal, in our DFT code, 2 runs (84 to 88 atoms): 705 to 758 s each on 16 vCPUs (AMD EPYC, Intel Xeon).", "PBEsol relaxation of the bulk, in our DFT code (2 atoms): 14 s on 16 vCPUs (AMD EPYC).", "PBEsol single points of the bicrystal and the perfect crystal, in our DFT code (88 atoms): 874 s on 16 vCPUs (Intel Xeon).", "PBEsol single point of the cleaved cell, in our DFT code (88 atoms): 548 s on 32 vCPUs (AMD EPYC).", "RPBE relaxation of the bulk, in our DFT code (2 atoms): 17 s on 16 vCPUs (AMD EPYC).", "RPBE single points of the bicrystal and the perfect crystal, in our DFT code (88 atoms): 474 s on 16 vCPUs (AMD EPYC).", "RPBE single point of the cleaved cell, in our DFT code (88 atoms): 382 s on 32 vCPUs (AMD EPYC).", "r²SCAN single points of the bicrystal and the perfect crystal, in our DFT code, in which at least one calculation stopped for want of memory: 3,520 s on 32 vCPUs (AMD EPYC).", "r²SCAN single points of the bicrystal and the perfect crystal, in our DFT code (248 atoms): 5,642 s on 32 vCPUs (AMD EPYC)."]}